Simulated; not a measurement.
{"formula": "Hf6AuGa", "space_group": "Pm-3", "property": "plasma frequency and Fermi velocity", "method": {"name": "r²SCAN", "program": "The DFT code and BoltzTraP2 26.3.1", "known_error": "In our tests on 28 metals, its plasma frequencies missed the measured ones by 13% in the median and were mostly too high, most of all in the magnets Fe and FeSn, at 1.7 and 2.6 times the measured."}, "notes": ["BoltzTraP2 interpolated the bands from 1325 irreducible k-points. The sums over the Fermi surface are at 300 K, without spin–orbit coupling. The plasma frequency is Drude's, unscreened. All electrons are taken to have one mean free path λ, which isn't calculated. Correlations that make electrons heavier are left out.", "These are the figures of the magnetic order that is given, and can change much with that order."], "caution": "The crystal's structure or ground state is in some doubt; see the notes after the results.", "structure": {"cell": {"a": 5.434}, "sites": [["Hf", "6f", 0.2487, 0, 0.5], ["Au", "1a", 0, 0, 0], ["Ga", "1b", 0.5, 0.5, 0.5]], "relaxed_in": "r²SCAN", "starting_structure": "a guess, made by putting other elements into a known structure and scaling its cell"}, "values": {"plasma_frequency_eV": 3.07, "rms_fermi_velocity_1e5_m_per_s": 2.97, "resistivity_times_mean_free_path_1e-16_ohm_m2": 17.4, "spin_polarisation_of_current_percent": 1}, "ground_state": {"method": "r²SCAN", "program": "dft", "energy_above_hull_meV_per_atom": 82, "magnetic_order": "ferromagnetic", "kind_of_order_is_decided_in_this_method": false}, "notes_on_the_results": {"notes": ["The mean plasma frequency is 2.19 eV for the majority spin and 2.16 eV for the minority spin, which add in squares. In these sums the two spins have 0.37 and 0.45 states per eV and atom, with root-mean-square velocities of 3.14 and 2.82 × 10⁵ m/s. With one relaxation time, the current's spin polarisation is 1%, in favour of the majority spin.", "The remaining notes are on the crystal's structure and ground state.", "The magnetic order is undecided, since the lowest states are too close to rank with confidence. DFT often gives a metal weak moments that the real one lacks, so this one's may not be real."]}, "run_times": {"this_property": ["r²SCAN single point with band energies, 10 runs (8 atoms, 9×9×9 k-mesh, spin-polarised): from 10 s (bands at 35 k-points) to 58 s (bands at 320 k-points) on 16 vCPUs, summing to 4.7 min.", "BoltzTraP2, band interpolation and Boltzmann transport, 5 runs (8 atoms, 18 bands): from 3 s (35 irreducible k-points) to 22 s (1,325 irreducible k-points) on 4 vCPUs (AMD EPYC), summing to 39 s.", "Together these used 77 vCPU-minutes."]}}